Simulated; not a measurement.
{"formula": "Zr5GeSb2", "space_group": "I4/mcm", "property": "plasma frequency and Fermi velocity", "method": {"name": "r²SCAN", "program": "The DFT code and BoltzTraP2 26.3.1", "known_error": "In our tests on 28 metals, its plasma frequencies missed the measured ones by 13% in the median and were mostly too high, most of all in the magnets Fe and FeSn, at 1.7 and 2.6 times the measured."}, "notes": ["BoltzTraP2 interpolated the bands from 210 irreducible k-points. The sums over the Fermi surface are at 300 K, without spin–orbit coupling. The plasma frequency is Drude's, unscreened. All electrons are taken to have one mean free path λ, which isn't calculated. Correlations that make electrons heavier are left out."], "values": {"plasma_frequency_eV": 2.77, "rms_fermi_velocity_1e5_m_per_s": 3.33, "resistivity_times_mean_free_path_1e-16_ohm_m2": 23.1, "lowest_plasma_frequency_eV": 2.15, "highest_plasma_frequency_eV": 3.71, "resistivity_times_mean_free_path_along_best_axis_1e-16_ohm_m2": 14.2, "resistivity_times_mean_free_path_along_worst_axis_1e-16_ohm_m2": 33.8}, "structure": {"cell": {"a": 11.097, "c": 5.517}, "sites": [["Zr", "4b", 0, 0.5, 0.25], ["Zr", "16k", 0.0748, 0.2114, 0], ["Ge", "4a", 0, 0, 0.25], ["Sb", "8h", 0.1641, 0.6641, 0]], "relaxed_in": "r²SCAN", "starting_structure": "a guess, made by putting other elements into another crystal's structure, and relaxing or resizing it with learned potentials"}, "ground_state": {"method": "r²SCAN", "program": "dft", "energy_above_hull_meV_per_atom": 1, "magnetic_order": "none"}, "notes_on_the_results": {"notes": ["The plasma frequency is 2.15 eV in the ab plane and 3.71 along c, with a root mean square of 2.77. On their own k-mesh, these sums have 0.56 states per eV and atom at the Fermi level.", "The resistivity times λ is 33.8 × 10⁻¹⁶ Ω m² in the ab plane and 14.2 along c, with a harmonic mean of 23.1."]}, "run_times": {"this_property": ["r²SCAN single point with band energies, 5 runs (16 atoms, 160 k-points): from 12 s (bands at 42 k-points) to 44 s (bands at 320 k-points) on 16 vCPUs (AMD EPYC), summing to 2.2 min.", "BoltzTraP2, band interpolation and Boltzmann transport, 3 runs (16 atoms, 7 bands): from 2 s (78 irreducible k-points) to 3 s (210 irreducible k-points) on 4 vCPUs (AMD EPYC), summing to 8 s.", "Together these used 37 vCPU-minutes."]}}